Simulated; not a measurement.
{"formula": "Sc2Ir2Zn", "space_group": "C2/c", "property": "plasma frequency and Fermi velocity", "method": {"name": "r²SCAN", "program": "The DFT code and BoltzTraP2 26.3.1", "known_error": "In our tests on 28 metals, its plasma frequencies missed the measured ones by 13% in the median and were mostly too high, most of all in the magnets Fe and FeSn, at 1.7 and 2.6 times the measured."}, "notes": ["BoltzTraP2 interpolated the bands from 2452 irreducible k-points. The sums over the Fermi surface are at 300 K, without spin–orbit coupling. The plasma frequency is Drude's, unscreened. All electrons are taken to have one mean free path λ, which isn't calculated. Correlations that make electrons heavier are left out."], "values": {"plasma_frequency_eV": 2.31, "rms_fermi_velocity_1e5_m_per_s": 3.19, "resistivity_times_mean_free_path_1e-16_ohm_m2": 32.8, "lowest_plasma_frequency_eV": 2.14, "highest_plasma_frequency_eV": 2.59, "resistivity_times_mean_free_path_along_best_axis_1e-16_ohm_m2": 27.6, "resistivity_times_mean_free_path_along_worst_axis_1e-16_ohm_m2": 36.2}, "structure": {"cell": {"a": 9.708, "b": 5.054, "c": 7.659, "beta": 109.18}, "sites": [["Sc", "8f", 0.1458, 0.1571, 0.1488], ["Ir", "8f", 0.1355, 0.3446, 0.5175], ["Zn", "4e", 0, 0.6636, 0.25]], "relaxed_in": "r²SCAN", "starting_structure": "a guess, made by putting other elements into a known structure and scaling its cell"}, "ground_state": {"method": "r²SCAN", "program": "dft", "energy_above_hull_meV_per_atom": 123, "magnetic_order": "none"}, "notes_on_the_results": {"notes": ["The plasma frequency is 2.59 eV at 6° from c, 2.17 along b and 2.14 at 6° from the normal to the bc plane, with a root mean square of 2.31. On their own k-mesh, these sums have 0.36 states per eV and atom at the Fermi level.", "The resistivity times λ is 27.6 × 10⁻¹⁶ Ω m² at 4° from c, 36.1 at 4° from the normal to the bc plane and 36.2 along b, with a harmonic mean of 32.8."]}, "run_times": {"this_property": ["r²SCAN single point with band energies, 8 runs (10 atoms, 240 k-points): from 11 s (bands at 128 k-points) to 36 s (bands at 1,226 k-points) on 16 vCPUs (AMD EPYC), summing to 3.0 min.", "BoltzTraP2, band interpolation and Boltzmann transport, 4 runs (10 atoms, 6 bands): from 2 s (128 irreducible k-points) to 26 s (2,452 irreducible k-points) on 4 vCPUs (Intel Xeon), summing to 35 s.", "Together these used 50 vCPU-minutes."]}}